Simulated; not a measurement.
{"material": "Pnma IrGe(011) on P2₁/c Ba₃As₁₄(011)", "family": "metals on semiconductors and insulators", "design": {"substrate": "Ba3As14", "film": "IrGe", "fit": 1}, "method": "One abrupt interface between two stoichiometric slabs in vacuum, at 0 K, with the film strained to the substrate. Indices are on the axes of each space group's standard setting. Each crystal was relaxed beforehand in r²SCAN+rVV10 in VASP. The learned potential PET-MAD ranked its faces and endings, and with D3 chose the arrangement, and but for magnetic metals and some other magnets set the film's thinning and inner displacements and each slab's far face, which DFT holds as they are. r²SCAN+rVV10 in our DFT code (PAW, 480 eV, dipole correction) relaxed up to 6 Å on each side of the interface, and the same atoms of each slab alone, for up to three pairs of endings. The values are those of the pair with the highest work of separation less the cost of its two cuts, which is the potential's less what the bare slabs gain in DFT. Band edges are those of the unstrained bulk crystals in HSE06, plus any spin–orbit shift from r²SCAN in VASP, lined up by the atoms' potentials in each slab's middle, and followed to the interface along any field there.", "check_against_measurements": {"summary": "The barriers were compared with published measurements on 249 pairs, whatever face was measured and with a pair's two barriers related by its measured gap, and were 0.45 eV off for electrons and 0.53 for holes (root mean square), with the largest misses on wide gaps. Their differences between two substrates under one metal beat predicting none, though for electrons only narrowly without the gaps of over 5 eV, but those between two metals on one substrate didn't: they were 0.44 eV off against 0.38, though 70% of those measured at 0.2 eV or more had the right sign. The works were compared with those of 62 pairs, mostly from liquid drops on ceramics or glass and then raised by 28% (the median by which the solid metals' calculated surface energies exceed their liquids' measured surface tensions), and were 0.76 J/m² too high on average, most of all on nitrides, SiC and diamond, and their differences were worse than predicting none (1.04 against 0.54 J/m²). The dipole is unchecked. Where two metals' barriers were calculated to differ by 0.65 eV or more, the measured difference was typically a third of that, so a ranking of metals is the calculation's, and may not hold in real contacts. The 25 electron barriers that were calculated at 0.6 eV or less, with 1.5 eV or more for holes, were 0.5 eV too low on average. About a fifth of the library was added after this comparison: most of its magnets, ordered alloys and semimetals, every crystal of over 24 atoms, and those with Pr, Nd or a noble gas. Eleven electron barriers with those metals, seven of them Cr's, were then 0.77 eV off, or 0.43 without Cr on BN, which was 2.2 eV too low. Three more were stopped unfinished.", "properties": {"electron barrier": {"bar": "missed, with an error in a change of substrate of 0.63 eV, against a bar of 0.40 and 1.31 for predicting no change", "least_change_taken_as_resolved": "0.65 eV"}, "hole barrier": {"bar": "missed, with an error in a change of substrate of 0.80 eV, against a bar of 0.40 and 1.71 for predicting no change", "least_change_taken_as_resolved": "0.8 eV"}}, "failed": {"a barrier's change between two metals on one substrate": "an error of 0.44 eV, against a bar of 0.40 and 0.38 for predicting no change", "work of separation": "an error in a change of 1.04 J/m², against a bar of 0.45 and 0.54 for predicting no change"}}, "known_limit": "Against measurements of liquid metals on crystals with a gap, this method's works of separation did worse than predicting no change. They are those of ideal, clean faces, and can be many times the measured ones, above all on diamond, SiC and nitrides.", "warnings": ["Only those faces of Ba₃As₁₄ that have small cells were tried, so it may have one of lower energy.", "Nothing tests how far the two crystals would react in time, or whether this interface could be grown. Other faces, endings or oxygen contents can give very different values."], "caution": "Some of these results are doubtful; see the notes after them.", "substrate": {"formula": "Ba3As14", "space_group": "P2_1/c", "lattice_lengths_A": [6.878, 13.681, 12.175], "face": "(011)", "cells_in_the_ending": 1, "outer_planes_before_relaxing": "As, BaAs at 1.3 Å, As at 1.7 Å, As at 2.1 Å (the cut goes through a plane of As₃, and leaves it partly filled, with As)", "on_the_relaxed_bare_face": "each element's outermost atom lies at a depth of 0.0 Å for As and 1.7 Å for Ba", "hse06_gap_eV": 1.76, "r2scan_rvv10_gap_without_spin_orbit_coupling_eV": 1.4, "spin_orbit_coupling_included": true, "bare_ionisation_energy_eV": 5.03, "bare_electron_affinity_eV": 3.27}, "film": {"formula": "IrGe", "space_group": "Pnma", "lattice_lengths_A": [5.56, 3.551, 6.255], "face": "(011)", "cells_in_the_ending": 1, "outer_planes_before_relaxing": "Ge₂, Ir₄ at 1.0 Å, Ge₂ at 2.0 Å", "on_the_relaxed_bare_face": "each element's outermost atom lies at a depth of 0.0 Å for Ge and 0.8 Å for Ir", "note": "The lattice lengths are the unstrained crystal's, and the bare levels the strained film's.", "bare_work_function_eV": 4.79}, "fit": "3 cells of IrGe(011) on 1 of Ba₃As₁₄(011), with [01-1] along [100], in 116.8 Å² and 198 atoms; the film is strained by +1.8% and −4.4% in the plane and +0.9% along its normal", "values": {"electron_barrier_eV": 0.89, "hole_barrier_eV": 0.86, "work_of_separation_J_per_m2": 0.8, "shortest_distance_across_A": 2.41, "interface_dipole_eV": 0.62}, "standard_errors": {}, "definitions": {"electron_barrier_eV": "The substrate's conduction edge less the Fermi level.", "hole_barrier_eV": "The Fermi level less the substrate's valence edge.", "work_of_separation_J_per_m2": "The energy to part the interface into two relaxed slabs, with the film still strained.", "shortest_distance_across_A": "The shortest distance between an atom of the substrate and one of the film.", "interface_dipole_eV": "How far joining raises the film's levels against the substrate's, from where a common vacuum level puts them."}, "search": ["the learned potential PET-MAD, with D3's dispersion, relaxed 32 placings, and has a work of separation of 0.84 J/m² for this one", "Ba₃As₁₄ ends, before relaxing and in one cell of its face, in As, BaAs at 1.3 Å, As at 1.7 Å, As at 2.1 Å (the cut goes through a plane of As₃, and leaves it partly filled, with As)", "IrGe ends, before relaxing and in one cell of its face, in Ge₂, Ir₄ at 1.0 Å, Ge₂ at 2.0 Å"], "other_endings": [], "bonding": "shortest distance across 2.41 Å (Ir–As, the film's atom first); contacts within 1.17 times their covalent radii and 0.7 Å of both atoms' shortest: Ir–As 4.3 per nm² at 2.41–2.53 Å, Ge–As 2.6 per nm² at 2.47–2.56 Å, Ir–Ba 2.6 per nm² at 3.23–3.90 Å, Ge–Ba 0.9 per nm² at 3.51 Å", "structure": {"cell_A": [[6.878, 0.0, 0.0], [-0.032, 16.986, 0.0], [0.0, 0.0, 51.2]], "symbols": "As As Ba As As As As As As Ba As As As As As As Ba Ba As As As As As As Ba As As As As As As As Ba As As Ba As As As As As As As Ba As As As As As As Ba Ba As As As As As As Ba As As As As As As As Ba As As Ba As As As As As As As Ba As As As As As As Ba Ba As As As As As As Ba As As As As As As Ba As As Ge Ge Ir Ir Ir Ir Ge Ge Ge Ge Ir Ir Ir Ir Ge Ge Ge Ge Ir Ir Ir Ir Ge Ge Ge Ge Ir Ir Ir Ir Ge Ge Ge Ge Ir Ir Ir Ir Ge Ge Ge Ge Ir Ir Ir Ir Ge Ge Ge Ge Ir Ir Ir Ir Ge Ge Ge Ge Ir Ir Ir Ir Ge Ge Ge Ge Ir Ir Ir Ir Ge Ge Ge Ge Ir Ir Ir Ir Ge Ge Ge Ge Ir Ir Ir Ir Ge Ge Ge Ge Ir Ir Ir Ir Ge Ge", "substrate_atoms": 102, "positions_from_the_learned_potential_A": [[0.94, 2.5, 6.54], [6.22, 3.96, 7.44], [5.63, 0.56, 8.24], [2.52, 2.47, 8.36], [2.82, 4.84, 8.85], [4.04, 14.01, 9.14], [0.55, 5.48, 8.97], [6.31, 14.52, 9.66], [2.71, 15.9, 10.05], [4.67, 7.22, 10.31], [1.05, 1.83, 10.23], [6.26, 3.52, 9.97], [2.14, 9.66, 10.49], [4.32, 0.29, 11.21], [2.91, 13.7, 11.3], [5.96, 15.64, 11.82], [0.04, 12.0, 11.83], [3.44, 3.44, 11.9], [0.78, 8.17, 11.86], [3.75, 10.27, 12.15], [2.49, 6.64, 12.63], [4.5, 14.1, 13.03], [0.34, 3.55, 13.49], [5.64, 5.34, 13.54], [2.04, 16.48, 13.57], [4.06, 8.2, 13.59], [0.4, 9.34, 13.97], [6.09, 1.53, 14.34], [2.63, 10.1, 14.4], [0.81, 13.6, 14.68], [3.85, 2.16, 14.94], [4.25, 4.53, 15.38], [1.29, 6.47, 15.64], [6.15, 15.04, 15.84], [0.64, 2.86, 15.91], [5.49, 11.43, 16.11], [2.54, 13.37, 16.37], [2.93, 15.74, 16.81], [5.97, 4.3, 17.07], [4.15, 7.8, 17.35], [0.69, 16.37, 17.41], [6.39, 8.56, 17.78], [2.72, 9.7, 18.16], [4.74, 1.42, 18.18], [1.14, 12.56, 18.21], [6.44, 14.35, 18.26], [2.22, 3.76, 18.62], [4.27, 11.23, 19.19], [3.02, 7.59, 19.54], [5.99, 9.69, 19.92], [6.85, 5.97, 19.93], [3.39, 14.46, 19.93], [0.82, 2.24, 19.94], [3.8, 4.34, 20.32], [2.55, 0.7, 20.67], [4.59, 8.18, 21.23], [0.34, 14.57, 21.6], [5.64, 16.36, 21.65], [2.07, 10.52, 21.68], [4.09, 2.24, 21.7], [0.43, 3.37, 22.08], [6.09, 12.55, 22.45], [2.67, 4.13, 22.51], [0.84, 7.63, 22.79], [3.85, 13.18, 23.04], [4.25, 15.55, 23.49], [1.32, 0.5, 23.75], [6.18, 9.08, 23.95], [0.64, 13.88, 24.02], [5.53, 5.47, 24.21], [2.57, 7.4, 24.48], [2.96, 9.77, 24.92], [5.97, 15.32, 25.18], [4.18, 1.83, 25.46], [0.73, 10.41, 25.52], [6.42, 2.59, 25.89], [2.75, 3.73, 26.26], [4.74, 12.44, 26.28], [1.17, 6.59, 26.32], [6.47, 8.38, 26.37], [2.44, 15.0, 26.89], [4.29, 5.31, 27.22], [3.13, 1.61, 27.69], [5.98, 3.76, 27.98], [0.05, 0.1, 28.0], [2.98, 8.7, 28.14], [0.98, 13.68, 28.28], [4.22, 15.32, 28.47], [2.48, 11.96, 28.92], [4.71, 2.23, 29.37], [5.92, 9.74, 29.55], [4.07, 10.04, 31.1], [1.99, 4.32, 29.45], [4.33, 13.21, 29.84], [0.97, 15.22, 30.62], [6.36, 7.35, 29.81], [3.39, 15.29, 30.79], [4.21, 6.35, 30.17], [3.89, 7.82, 32.1], [0.54, 12.08, 31.59], [1.38, 5.32, 32.43], [6.31, 7.55, 32.52], [2.67, 12.18, 44.66], [6.1, 13.04, 44.66], [0.65, 11.16, 43.89], [4.1, 8.41, 43.89], [4.65, 11.23, 43.7], [1.21, 13.99, 43.7], [2.64, 10.13, 42.76], [6.09, 9.44, 42.76], [0.94, 12.31, 41.77], [4.37, 12.92, 41.77], [5.85, 11.19, 40.84], [2.41, 8.38, 40.84], [2.86, 11.2, 40.54], [6.29, 14.02, 40.53], [0.88, 10.13, 39.61], [4.32, 9.43, 39.6], [6.08, 12.28, 38.64], [2.64, 12.99, 38.63], [4.07, 11.21, 37.72], [0.62, 8.34, 37.68], [1.14, 11.23, 37.42], [4.57, 14.03, 37.39], [6.0, 10.15, 36.65], [2.59, 9.47, 36.49], [4.4, 12.31, 35.49], [0.94, 13.03, 35.46], [2.4, 11.2, 34.57], [5.89, 8.41, 34.88], [6.43, 11.21, 34.48], [2.91, 13.99, 34.31], [4.41, 10.36, 33.56], [0.94, 9.36, 33.59], [2.68, 6.52, 44.66], [6.12, 7.38, 44.66], [0.66, 5.5, 43.89], [4.11, 2.74, 43.89], [4.66, 5.57, 43.7], [1.22, 8.33, 43.7], [2.65, 4.46, 42.76], [6.1, 3.78, 42.76], [0.95, 6.64, 41.77], [4.38, 7.26, 41.77], [5.86, 5.53, 40.84], [2.42, 2.72, 40.84], [2.87, 5.54, 40.54], [6.3, 8.36, 40.53], [0.89, 4.47, 39.61], [4.33, 3.77, 39.6], [6.08, 6.54, 38.61], [2.62, 7.3, 38.63], [4.1, 5.51, 37.63], [0.7, 2.7, 37.72], [1.15, 5.51, 37.4], [4.53, 8.33, 37.45], [6.08, 4.44, 36.35], [2.61, 3.74, 36.47], [4.43, 6.56, 35.46], [1.06, 7.23, 35.53], [2.43, 5.45, 34.57], [5.85, 2.7, 34.51], [6.41, 5.6, 34.04], [3.01, 8.35, 34.31], [4.39, 4.44, 33.49], [0.89, 2.99, 33.12], [2.69, 0.86, 44.66], [6.13, 1.72, 44.66], [0.64, 16.82, 43.89], [4.09, 14.07, 43.89], [4.64, 16.9, 43.7], [1.23, 2.66, 43.7], [2.63, 15.79, 42.76], [6.08, 15.1, 42.76], [0.96, 0.98, 41.77], [4.39, 1.6, 41.77], [5.84, 16.85, 40.84], [2.4, 14.04, 40.84], [2.85, 16.86, 40.54], [6.32, 2.7, 40.53], [0.87, 15.8, 39.61], [4.31, 15.09, 39.6], [6.11, 0.93, 38.63], [2.7, 1.63, 38.63], [4.12, 16.85, 37.67], [0.66, 14.05, 37.69], [1.12, 16.86, 37.4], [4.62, 2.68, 37.38], [6.04, 15.74, 36.41], [2.6, 15.15, 36.44], [4.4, 0.91, 35.43], [0.96, 1.6, 35.51], [2.34, 16.78, 34.5], [5.82, 14.08, 34.42], [6.35, 16.87, 34.28], [2.94, 2.62, 34.34], [4.32, 15.84, 33.46], [0.92, 15.06, 33.31]], "relaxed_positions_A": [[0.94, 2.5, 6.54], [6.22, 3.96, 7.44], [5.63, 0.56, 8.24], [2.52, 2.47, 8.36], [2.82, 4.84, 8.85], [4.04, 14.01, 9.14], [0.55, 5.48, 8.97], [6.31, 14.52, 9.66], [2.71, 15.9, 10.05], [4.67, 7.22, 10.31], [1.05, 1.83, 10.23], [6.26, 3.52, 9.97], [2.14, 9.66, 10.49], [4.32, 0.29, 11.21], [2.91, 13.7, 11.3], [5.96, 15.64, 11.82], [0.04, 12.0, 11.83], [3.44, 3.44, 11.9], [0.78, 8.17, 11.86], [3.75, 10.27, 12.15], [2.49, 6.64, 12.63], [4.5, 14.1, 13.03], [0.34, 3.55, 13.49], [5.64, 5.34, 13.54], [2.04, 16.48, 13.57], [4.06, 8.2, 13.59], [0.4, 9.34, 13.97], [6.09, 1.53, 14.34], [2.63, 10.1, 14.4], [0.81, 13.6, 14.68], [3.85, 2.16, 14.94], [4.25, 4.53, 15.38], [1.29, 6.47, 15.64], [6.15, 15.04, 15.84], [0.64, 2.86, 15.91], [5.49, 11.43, 16.11], [2.54, 13.37, 16.37], [2.93, 15.74, 16.81], [5.97, 4.3, 17.07], [4.15, 7.8, 17.35], [0.69, 16.37, 17.41], [6.39, 8.56, 17.78], [2.72, 9.7, 18.16], [4.74, 1.42, 18.18], [1.14, 12.56, 18.21], [6.44, 14.35, 18.26], [2.22, 3.76, 18.62], [4.27, 11.23, 19.19], [3.02, 7.59, 19.54], [5.99, 9.69, 19.92], [6.85, 5.97, 19.93], [3.39, 14.46, 19.93], [0.82, 2.24, 19.94], [3.8, 4.34, 20.32], [2.55, 0.7, 20.67], [4.59, 8.18, 21.23], [0.34, 14.57, 21.6], [5.64, 16.36, 21.65], [2.07, 10.52, 21.68], [4.09, 2.24, 21.7], [0.43, 3.37, 22.08], [6.09, 12.55, 22.45], [2.67, 4.13, 22.51], [0.84, 7.63, 22.79], [3.85, 13.18, 23.04], [4.25, 15.55, 23.49], [1.32, 0.5, 23.75], [6.18, 9.08, 23.95], [0.64, 13.88, 24.02], [5.53, 5.47, 24.21], [2.57, 7.4, 24.48], [2.96, 9.77, 24.92], [5.97, 15.32, 25.18], [4.18, 1.83, 25.46], [0.73, 10.41, 25.52], [6.42, 2.59, 25.89], [2.75, 3.73, 26.26], [4.74, 12.44, 26.28], [1.17, 6.59, 26.32], [6.47, 8.38, 26.37], [2.41, 14.97, 26.8], [4.25, 5.33, 27.23], [3.13, 1.62, 27.69], [5.96, 3.79, 27.96], [0.0, 0.09, 27.96], [3.06, 8.64, 28.17], [0.93, 13.69, 28.24], [4.15, 15.3, 28.4], [2.44, 11.93, 28.88], [4.7, 2.26, 29.36], [5.95, 9.71, 29.55], [4.11, 10.07, 31.11], [1.96, 4.33, 29.5], [4.26, 13.19, 29.79], [0.89, 15.07, 30.38], [6.32, 7.31, 29.74], [3.26, 15.29, 30.69], [4.21, 6.3, 30.31], [3.96, 7.87, 32.15], [0.54, 12.07, 31.63], [1.38, 5.53, 32.44], [6.38, 7.57, 32.57], [2.7, 12.17, 44.72], [6.13, 13.03, 44.73], [0.68, 11.15, 43.96], [4.12, 8.39, 43.96], [4.68, 11.22, 43.77], [1.23, 13.98, 43.77], [2.67, 10.11, 42.83], [6.11, 9.42, 42.83], [0.96, 12.29, 41.84], [4.4, 12.91, 41.84], [5.87, 11.17, 40.9], [2.44, 8.37, 40.9], [2.89, 11.19, 40.6], [6.32, 14.01, 40.6], [0.9, 10.12, 39.68], [4.34, 9.42, 39.67], [6.1, 12.29, 38.71], [2.64, 12.97, 38.71], [4.07, 11.18, 37.77], [0.68, 8.37, 37.78], [1.14, 11.23, 37.48], [4.57, 14.02, 37.47], [6.01, 10.11, 36.71], [2.61, 9.45, 36.54], [4.42, 12.31, 35.54], [0.96, 13.0, 35.51], [2.43, 11.19, 34.64], [5.93, 8.4, 34.91], [6.46, 11.17, 34.58], [2.94, 13.96, 34.33], [4.43, 10.35, 33.62], [0.99, 9.38, 33.6], [2.71, 6.51, 44.72], [6.14, 7.36, 44.73], [0.69, 5.48, 43.96], [4.13, 2.73, 43.96], [4.69, 5.56, 43.77], [1.24, 8.31, 43.77], [2.68, 4.45, 42.83], [6.12, 3.76, 42.83], [0.97, 6.63, 41.84], [4.41, 7.24, 41.84], [5.88, 5.51, 40.9], [2.45, 2.71, 40.9], [2.9, 5.53, 40.6], [6.33, 8.35, 40.6], [0.91, 4.46, 39.68], [4.35, 3.76, 39.67], [6.12, 6.56, 38.69], [2.68, 7.25, 38.72], [4.16, 5.48, 37.69], [0.73, 2.71, 37.76], [1.19, 5.52, 37.47], [4.56, 8.3, 37.52], [6.11, 4.43, 36.42], [2.63, 3.74, 36.53], [4.43, 6.54, 35.51], [1.07, 7.24, 35.6], [2.43, 5.44, 34.61], [5.86, 2.73, 34.55], [6.39, 5.6, 34.15], [3.05, 8.32, 34.36], [4.39, 4.42, 33.46], [0.93, 3.23, 33.25], [2.72, 0.85, 44.72], [6.15, 1.7, 44.73], [0.66, 16.81, 43.96], [4.11, 14.05, 43.96], [4.67, 16.88, 43.77], [1.25, 2.65, 43.77], [2.66, 15.78, 42.83], [6.1, 15.09, 42.83], [0.98, 0.97, 41.84], [4.42, 1.58, 41.84], [5.86, 16.84, 40.9], [2.43, 14.03, 40.9], [2.88, 16.85, 40.6], [6.34, 2.68, 40.6], [0.89, 15.78, 39.68], [4.33, 15.08, 39.67], [6.14, 0.94, 38.72], [2.72, 1.61, 38.71], [4.15, 16.83, 37.7], [0.69, 14.07, 37.72], [1.14, 16.87, 37.49], [4.64, 2.66, 37.46], [6.07, 15.76, 36.46], [2.62, 15.13, 36.48], [4.42, 0.93, 35.49], [0.95, 1.61, 35.54], [2.35, 16.79, 34.62], [5.82, 14.09, 34.57], [6.37, 16.91, 34.3], [2.96, 2.63, 34.4], [4.32, 15.87, 33.52], [0.91, 15.05, 33.46]], "largest_force_eV_per_A": 0.033}, "notes_on_the_results": {"warnings": ["Ba₃As₁₄'s bare levels, and so the dipole, are those of its partly filled plane, and may be far from a real surface's. So may the line-up, where the crystals hardly bond.", "The joined cell has rearranged, moving an atom of As in Ba₃As₁₄ by 2.5 Å, and another search could end elsewhere.", "The crystals have begun to react or mix, and the values include that. These atoms have lost at least half of their shortest bonds to their own crystal, and are bonded to the other: 1 As of Ba₃As₁₄ (from As to Ir)."]}, "run_times": ["structure search with the learned potential PET-MAD and D3 (198 atoms): 548 s on 16 vCPUs (AMD EPYC).", "r²SCAN+rVV10 potentials and edges of a bulk crystal in our DFT code (34 atoms): 16 s on 16 vCPUs (AMD EPYC).", "HSE06 band edges of a bulk crystal in our DFT code (34 atoms): 66 s on 60 vCPUs (Intel Xeon).", "r²SCAN+rVV10 relaxation of a slab in our DFT code, 3 runs (96 to 198 atoms): 128 to 1,596 s each on 16 vCPUs (AMD EPYC).", "r²SCAN+rVV10 single point of a slab in our DFT code (198 atoms): 431 s on 60 vCPUs (AMD EPYC).", "r²SCAN+rVV10 single point of a slab in our DFT code, 2 runs (96 to 102 atoms): 186 to 300 s each on 16 vCPUs (Intel Xeon)."]}